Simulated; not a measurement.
{"material": "Im-3m Mo(110) on Fd-3m Si(110)", "family": "metals on semiconductors and insulators", "design": {"substrate": "Si", "film": "Mo", "fit": 1}, "method": "One abrupt interface between two stoichiometric slabs in vacuum, at 0 K, with the film strained to the substrate. Indices are on the axes of each space group's standard setting. Each crystal was relaxed beforehand in r²SCAN+rVV10 in VASP. The learned potential PET-MAD ranked its faces and endings, and with D3 chose the arrangement, and but for magnetic metals and some other magnets set the film's thinning and inner displacements and each slab's far face, which DFT holds as they are. r²SCAN+rVV10 in our DFT code (PAW, 480 eV, dipole correction) relaxed up to 6 Å on each side of the interface, and the same atoms of each slab alone, for up to three pairs of endings. The values are those of the pair with the highest work of separation less the cost of its two cuts, which is the potential's less what the bare slabs gain in DFT. Band edges are those of the unstrained bulk crystals in HSE06, plus any spin–orbit shift from r²SCAN in VASP, lined up by the atoms' potentials in each slab's middle, and followed to the interface along any field there.", "check_against_measurements": {"summary": "The barriers were compared with published measurements on 249 pairs, whatever face was measured and with a pair's two barriers related by its measured gap, and were 0.45 eV off for electrons and 0.53 for holes (root mean square), with the largest misses on wide gaps. Their differences between two substrates under one metal beat predicting none, though for electrons only narrowly without the gaps of over 5 eV, but those between two metals on one substrate didn't: they were 0.44 eV off against 0.38, though 70% of those measured at 0.2 eV or more had the right sign. The works were compared with those of 62 pairs, mostly from liquid drops on ceramics or glass and then raised by 28% (the median by which the solid metals' calculated surface energies exceed their liquids' measured surface tensions), and were 0.76 J/m² too high on average, most of all on nitrides, SiC and diamond, and their differences were worse than predicting none (1.04 against 0.54 J/m²). The dipole is unchecked. Where two metals' barriers were calculated to differ by 0.65 eV or more, the measured difference was typically a third of that, so a ranking of metals is the calculation's, and may not hold in real contacts. The 25 electron barriers that were calculated at 0.6 eV or less, with 1.5 eV or more for holes, were 0.5 eV too low on average. About a fifth of the library was added after this comparison: most of its magnets, ordered alloys and semimetals, every crystal of over 24 atoms, and those with Pr, Nd or a noble gas. Eleven electron barriers with those metals, seven of them Cr's, were then 0.77 eV off, or 0.43 without Cr on BN, which was 2.2 eV too low. Three more were stopped unfinished.", "properties": {"electron barrier": {"bar": "missed, with an error in a change of substrate of 0.63 eV, against a bar of 0.40 and 1.31 for predicting no change", "least_change_taken_as_resolved": "0.65 eV"}, "hole barrier": {"bar": "missed, with an error in a change of substrate of 0.80 eV, against a bar of 0.40 and 1.71 for predicting no change", "least_change_taken_as_resolved": "0.8 eV"}}, "failed": {"a barrier's change between two metals on one substrate": "an error of 0.44 eV, against a bar of 0.40 and 0.38 for predicting no change", "work of separation": "an error in a change of 1.04 J/m², against a bar of 0.45 and 0.54 for predicting no change"}}, "warnings": ["Nothing tests how far the two crystals would react in time, or whether this interface could be grown. Other faces, endings or oxygen contents can give very different values."], "caution": "Some of these results are doubtful; see the notes after them.", "substrate": {"formula": "Si", "space_group": "Fd-3m", "lattice_lengths_A": [5.431, 5.431, 5.431], "face": "(110)", "cells_in_the_ending": 1, "outer_planes_before_relaxing": "Si₂, Si₂ at 1.9 Å", "hse06_gap_eV": 1.12, "r2scan_rvv10_gap_without_spin_orbit_coupling_eV": 0.72, "spin_orbit_coupling_included": false, "bare_ionisation_energy_eV": 5.53, "bare_electron_affinity_eV": 4.41}, "film": {"formula": "Mo", "space_group": "Im-3m", "lattice_lengths_A": [3.149, 3.149, 3.149], "face": "(110)", "cells_in_the_ending": 1, "outer_planes_before_relaxing": "Mo, Mo at 2.2 Å", "note": "The lattice lengths are the unstrained crystal's, and the bare levels the strained film's.", "bare_work_function_eV": 4.7}, "fit": "6 cells of Mo(110) on 2 of Si(110), with [1-1-1] along [001], in 41.7 Å² and 88 atoms; the film is strained by −0.4% and −0.4% in the plane and +0.3% along its normal", "values": {"electron_barrier_eV": 0.43, "hole_barrier_eV": 0.69, "work_of_separation_J_per_m2": 4.01, "shortest_distance_across_A": 2.42, "interface_dipole_eV": -0.15}, "standard_errors": {}, "definitions": {"electron_barrier_eV": "The substrate's conduction edge less the Fermi level.", "hole_barrier_eV": "The Fermi level less the substrate's valence edge.", "work_of_separation_J_per_m2": "The energy to part the interface into two relaxed slabs, with the film still strained.", "shortest_distance_across_A": "The shortest distance between an atom of the substrate and one of the film.", "interface_dipole_eV": "How far joining raises the film's levels against the substrate's, from where a common vacuum level puts them."}, "search": ["the learned potential PET-MAD, with D3's dispersion, relaxed 32 placings, and has a work of separation of 4.02 J/m² for this one", "Si ends, before relaxing and in one cell of its face, in Si₂, Si₂ at 1.9 Å", "the far face of Si, away from the interface, is capped with hydrogen, which the count of atoms includes"], "other_endings": [], "bonding": "shortest distance across 2.42 Å (Mo–Si, the film's atom first); contacts within 1.17 times their covalent radii and 0.7 Å of both atoms' shortest: Mo–Si 28.8 per nm² at 2.42–2.82 Å", "structure": {"cell_A": [[0.0, 5.431, 0.0], [-7.681, 0.0, 0.0], [0.0, 0.0, 50.4]], "symbols": "Si Si Si Si Si Si Si Si Si Si Si Si Si Si Si Si Si Si Si Si Si Si Si Si H H Si Si Si Si Si Si Si Si Si Si Si Si Si Si Si Si Si Si Si Si Si Si Si Si H H Mo Mo Mo Mo Mo Mo Mo Mo Mo Mo Mo Mo Mo Mo Mo Mo Mo Mo Mo Mo Mo Mo Mo Mo Mo Mo Mo Mo Mo Mo Mo Mo Mo Mo Mo Mo", "substrate_atoms": 52, "positions_from_the_learned_potential_A": [[-3.83, 1.35, 8.68], [-1.91, 0.02, 8.68], [-1.91, 4.08, 10.58], [-3.83, 2.72, 10.58], [-3.84, 1.36, 12.49], [-1.92, 0.0, 12.49], [-1.92, 4.07, 14.41], [-3.84, 2.72, 14.41], [-3.84, 1.36, 16.33], [-1.92, 0.0, 16.33], [-1.92, 4.07, 18.25], [-3.84, 2.72, 18.25], [-3.84, 1.36, 20.17], [-1.92, 0.0, 20.17], [-1.92, 4.07, 22.09], [-3.84, 2.72, 22.09], [-3.84, 1.36, 24.01], [-1.92, 0.0, 24.01], [-1.92, 4.06, 25.89], [-3.84, 2.73, 25.94], [-3.83, 1.3, 27.8], [-1.91, 5.4, 27.79], [-1.7, 4.26, 29.84], [-3.79, 1.85, 30.06], [-3.83, 2.22, 7.46], [-1.91, 4.58, 7.46], [-7.67, 1.35, 8.68], [-5.75, 0.02, 8.68], [-5.75, 4.08, 10.58], [-7.67, 2.72, 10.58], [-7.68, 1.36, 12.49], [-5.76, 0.0, 12.49], [-5.76, 4.07, 14.41], [0.0, 2.72, 14.41], [0.0, 1.36, 16.33], [-5.76, 0.0, 16.33], [-5.76, 4.07, 18.25], [0.0, 2.72, 18.25], [0.0, 1.36, 20.17], [-5.76, 0.0, 20.17], [-5.76, 4.07, 22.09], [-7.68, 2.72, 22.09], [-7.68, 1.36, 24.01], [-5.76, 0.0, 24.01], [-5.77, 4.06, 25.93], [-0.01, 2.72, 25.9], [-0.02, 1.38, 27.79], [-5.78, 0.04, 27.8], [-5.81, 4.92, 30.06], [-0.23, 2.52, 29.84], [-7.67, 2.22, 7.46], [-5.75, 4.58, 7.46], [-3.52, 4.29, 42.94], [-2.24, 5.2, 40.8], [-3.52, 4.29, 38.57], [-2.25, 5.2, 36.35], [-3.51, 4.28, 34.11], [-2.28, 5.29, 31.94], [-6.08, 5.2, 42.94], [-4.8, 0.67, 40.8], [-6.08, 5.2, 38.57], [-4.8, 0.67, 36.34], [-6.09, 5.17, 34.15], [-4.81, 0.67, 31.98], [-0.96, 0.67, 42.94], [-7.36, 1.58, 40.8], [-0.96, 0.67, 38.57], [-7.36, 1.57, 36.35], [-0.96, 0.67, 34.1], [-7.33, 1.48, 31.94], [-3.52, 1.57, 42.94], [-2.24, 2.48, 40.8], [-3.52, 1.58, 38.57], [-2.24, 2.48, 36.35], [-3.52, 1.61, 34.15], [-2.2, 2.53, 31.82], [-6.08, 2.48, 42.94], [-4.8, 3.39, 40.8], [-6.08, 2.48, 38.57], [-4.8, 3.39, 36.36], [-6.09, 2.5, 34.12], [-4.81, 3.39, 31.87], [-0.96, 3.38, 42.94], [-7.36, 4.29, 40.8], [-0.96, 3.39, 38.57], [-7.37, 4.29, 36.35], [-0.96, 3.39, 34.12], [-7.4, 4.24, 31.81]], "relaxed_positions_A": [[-3.83, 1.35, 8.68], [-1.91, 0.02, 8.68], [-1.91, 4.08, 10.58], [-3.83, 2.72, 10.58], [-3.84, 1.36, 12.49], [-1.92, 0.0, 12.49], [-1.92, 4.07, 14.41], [-3.84, 2.72, 14.41], [-3.84, 1.36, 16.33], [-1.92, 0.0, 16.33], [-1.92, 4.07, 18.25], [-3.84, 2.72, 18.25], [-3.84, 1.36, 20.17], [-1.92, 0.0, 20.17], [-1.92, 4.07, 22.09], [-3.84, 2.72, 22.09], [-3.84, 1.36, 24.01], [-1.92, 0.0, 24.01], [-1.91, 4.07, 25.91], [-3.83, 2.73, 25.94], [-3.83, 1.33, 27.83], [-1.91, 5.4, 27.83], [-1.69, 4.26, 29.88], [-3.85, 1.91, 30.08], [-3.83, 2.22, 7.46], [-1.91, 4.58, 7.46], [-7.67, 1.35, 8.68], [-5.75, 0.02, 8.68], [-5.75, 4.08, 10.58], [-7.67, 2.72, 10.58], [-7.68, 1.36, 12.49], [-5.76, 0.0, 12.49], [-5.76, 4.07, 14.41], [0.0, 2.72, 14.41], [0.0, 1.36, 16.33], [-5.76, 0.0, 16.33], [-5.76, 4.07, 18.25], [0.0, 2.72, 18.25], [0.0, 1.36, 20.17], [-5.76, 0.0, 20.17], [-5.76, 4.07, 22.09], [-7.68, 2.72, 22.09], [-7.68, 1.36, 24.01], [-5.76, 0.0, 24.01], [-5.77, 4.06, 25.94], [-0.01, 2.72, 25.91], [-0.01, 1.39, 27.83], [-5.78, 0.03, 27.83], [-5.75, 4.88, 30.08], [-0.23, 2.53, 29.88], [-7.67, 2.22, 7.46], [-5.75, 4.58, 7.46], [-3.52, 4.3, 42.99], [-2.24, 5.2, 40.86], [-3.52, 4.3, 38.63], [-2.24, 5.2, 36.39], [-3.52, 4.3, 34.17], [-2.29, 5.31, 31.98], [-6.08, 5.2, 42.99], [-4.8, 0.68, 40.86], [-6.08, 5.2, 38.63], [-4.8, 0.68, 36.39], [-6.09, 5.18, 34.2], [-4.8, 0.68, 32.0], [-0.96, 0.68, 42.99], [-7.36, 1.58, 40.86], [-0.96, 0.68, 38.63], [-7.36, 1.58, 36.39], [-0.96, 0.68, 34.14], [-7.32, 1.48, 31.98], [-3.52, 1.58, 42.99], [-2.24, 2.49, 40.86], [-3.52, 1.58, 38.63], [-2.24, 2.49, 36.38], [-3.52, 1.61, 34.2], [-2.21, 2.54, 31.88], [-6.08, 2.49, 42.99], [-4.8, 3.39, 40.86], [-6.08, 2.49, 38.63], [-4.8, 3.39, 36.4], [-6.09, 2.49, 34.17], [-4.8, 3.39, 31.94], [-0.96, 3.39, 42.99], [-7.36, 4.3, 40.86], [-0.96, 3.39, 38.63], [-7.37, 4.3, 36.38], [-0.96, 3.39, 34.15], [-7.39, 4.25, 31.88]], "largest_force_eV_per_A": 0.016}, "notes_on_the_results": {"known_limit": "Against measurements of liquid metals on crystals with a gap, this method's works of separation did worse than predicting no change. They are those of ideal, clean faces, and can be many times the measured ones, above all on diamond, SiC and nitrides. Our DFT code often warns that a k-mesh, which is shifted off Γ, lacks the crystal's symmetry. For 107 bulk crystals with that warning, the HSE06 gaps were within 0.1 eV of VASP's. Its effect on the slabs is untested. ", "warnings": ["Alone, the slab of Si has states deep in its gap, as a face that isn't fully reconstructed does. Its bare levels, the dipole and the work may therefore be far from a real surface's, and so may the line-up where the crystals hardly bond.", "The crystals have begun to react or mix, and the values include that. These atoms have lost at least half of their shortest bonds to their own crystal, and are bonded to the other: 2 Si of Si (from Si to Mo)."]}, "run_times": ["structure search with the learned potential PET-MAD and D3 (88 atoms): 168 s on 16 vCPUs (AMD EPYC).", "r²SCAN+rVV10 potentials and edges of a bulk crystal in our DFT code (2 atoms): 5 s on 16 vCPUs (Intel Xeon).", "HSE06 band edges of a bulk crystal in our DFT code (2 atoms): 6 s on 16 vCPUs (Intel Xeon).", "r²SCAN+rVV10 relaxation of a slab in our DFT code, 3 runs (36 to 88 atoms): 42 to 164 s each on 16 vCPUs (AMD EPYC, Intel Xeon).", "r²SCAN+rVV10 single point of a slab in our DFT code, 3 runs (36 to 88 atoms): 21 to 140 s each on 16 vCPUs (AMD EPYC, Intel Xeon)."]}